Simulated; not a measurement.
{"reaction": "CH3CH2OH + cyclo[NHSiH2NHSiH2] → CH3CH2OSiH2NHSiH2NH2", "site": "cyclo[NHSiH2NHSiH2] stands for a silazane ring of two Si. The surface is silicon nitride.", "what": "Exchange, which opens the ring. It breaks H–O and Si–N, and makes H–N and Si–O.", "about": "In area-selective deposition, unwanted growth often starts at a few sites or flaws of the surface that should stay bare. This is one first reaction at such a site, of a precursor, a fragment of one, an inhibitor, a co-reactant or a by-product. The second reactant is a small molecule that stands for one site of a surface, and its other groups only cap the bonds that would go on into the solid. It's free in the gas, so it lacks the solid's stiffness, crowding and neighbouring sites, and a cap that bends round and binds can set a value or a trend. Each molecule is taken as a monomer, though some dimerise, as many of Al's do. The entropies and rates are those of two free molecules, so they don't give a chance of sticking to a surface. The reaction was listed by rule, so the same pair may react faster in another way, and its molecules may never have been made. A complex may be held by a cap, and needn't be the lowest. Formulas show which atoms were joined at the start, and no multiple bonds.", "method": {"program": "PySCF 2.15.1, in Gaussian basis sets with density fitting. Elements beyond Kr have scalar-relativistic core potentials, and lighter ones no relativity.", "search": "The learned potential OrbMol-v2 searched each molecule's shapes, conformers and spins. It sought the path from random guesses with the bonds half made, and by drawing the free molecules together, and followed each saddle down on both sides. Isomers of one complex are taken to interconvert freely.", "structures": "The lowest few forms of each molecule and the lowest path's saddles were relaxed in ωB97X-D3(BJ), in def2-TZVP with def2-SVP on C and H. So were that path's intermediates, and the reactants' complex and the deepest one where the potential binds them by over 34 kJ/mol, in one whole spin. That functional also gave the harmonic vibrations (by finite differences), the dipoles, the Mayer bond orders and the Hirshfeld charges, whose free atoms are spherical, spin-restricted Hartree–Fock ones.", "energies": "Single points on those structures in def2-TZVPD, with no counterpoise correction. ωB97M-V is the main method, and each molecule has the spin that is lowest in it. Open shells are unrestricted, and so is a singlet saddle, pair's complex or molecule with a partly filled d shell, where ωB97X-D3(BJ) finds that lower. Those states were tested for stability only in that functional, from which the others start. The d⁰ molecules of Cr, Ru and Os were tested too, unless a doubt says otherwise, but are taken as open shells only where all four functionals prefer that by 8 kJ/mol or more, since exact exchange favours it. Other singlet molecules are restricted and untested. r²SCAN has no exact exchange, and usually puts barriers too low. Spin–orbit coupling is left out, but for the levels of free O, OH and halogen atoms, which are from separate first-order PBE0 runs in our DFT code.", "CCSD(T)": "On restricted Hartree–Fock orbitals with a frozen core, in def2-TZVPP, plus MP2's change on going to def2-QZVPP. It isn't extrapolated to a complete basis. Transition metals' outer s and p shells, and the d shells of Ga to Br and In to I, are correlated in these valence bases with no counterpoise correction, which overbinds their saddles and complexes (by up to 26 kJ/mol, or 39%, in a few tests in MP2).", "thermal_terms": "Ideal gases at 1 bar, of rigid rotors with unscaled harmonic vibrations, each in one conformer. The entropy of modes under about 100 cm⁻¹ is damped by Grimme's formula. All the methods share these terms.", "rates": "Transition-state theory from the free reactants over each saddle, with Eckart's tunnelling. That is in series with their meeting, as hard spheres 5 Å across, and with the products' parting, by detailed balance with such a meeting (or for a single product, with its falling apart at kT/h). They're forward rates, in the limit of high pressure, with any complex in a steady state. An error of 10 kJ/mol changes one eightfold at 300 °C. The shared entropies' error can be tenfold too, and isn't in the spread."}, "known_errors": ["Against measurements on small molecules, ωB97M-V missed three of our five marks. Its reaction enthalpies are off by 7 kJ/mol on average (8%) in 27 cases with no transition metal, which passed, and by 20 (24%) in 14 with one, which missed. Its 16 rates of abstraction are off threefold on average, which passed. Its 12 other rates are off twentyfold, and their changes between like cases by 106%, which missed. The worst are its only two of transition metals: Ti(NMe2)4 with NH3 is ten million times too slow, for no known reason, and Fe(CO)4 with H2, which changes spin, 20,000 times too fast. Its 20 activation energies are off by 7 kJ/mol (42%), which missed. In that order CCSD(T), which lacks that Ti case, is off by 6%, 16%, elevenfold, eightfold and 21%. Four more cases have no calculated rate. Nearly all the rates are of silanes and germanes, and none is of Mo, W, Ru, Rh or Ir, nor of an exchange between centres, a silylation, an addition to an oxo or a transfer of O.", "In 47 random cases with a rate, most of them small, a separate search from other random starts gave one over ten times higher in 1 (2%), by 300,000 times, and over ten times lower in 2.", "DFT refines only the potential's lowest saddle for a stage, unless that fails. ", "No site's model was checked against a measurement on a surface. So a small difference between two sites may be chance."], "molecules": {"CH3CH2OH": {"spin": "singlet", "reacting_bonds": ["H–O 0.96 Å, order 0.98"], "dipole_D": 1.66, "symmetry_number": 1}, "cyclo[NHSiH2NHSiH2]": {"spin": "singlet", "reacting_bonds": ["Si–N 1.73 Å, order 1.05"], "charges_e": ["Si +0.42"], "dipole_D": 0.0, "symmetry_number": 4}, "CH3CH2OSiH2NHSiH2NH2": {"spin": "singlet", "reacting_bonds": ["H–N 1.01 Å, order 0.95", "Si–O 1.64 Å, order 1.16"], "charges_e": ["Si +0.42"], "dipole_D": 2.28, "symmetry_number": 1}}, "the_parted_bond_in_the_product": "H–O 4.09 Å, order 0.00", "reaction_enthalpy_at_298_K_kJ_mol": {"ωB97M-V": -139.5, "PW6B95-D3(BJ)": -131.4, "PBE0-D3(BJ)": -135.9, "r²SCAN-D4": -142.1, "CCSD(T)": -139.5, "range": "10.7 kJ/mol, 8% of their mean size", "signs": "agree"}, "of_which_zero_point_kJ_mol": 6.9, "reaction_entropy_at_298_K_J_mol_K": -142.5, "ωB97M-V_reaction_free_energy_at_1_bar_kJ_mol": {"100 °C": -85.4, "200 °C": -70.0, "300 °C": -54.6, "400 °C": -39.2}, "paths": [{"whole_spin": "singlet", "tries": 176, "path": "The lowest found. A lower one may exist.", "stages": [{"saddle_between": "the reactants' complex and the product, by descents on the potential, whose saddle is like this one", "imaginary_mode_cm-1": "506i", "enthalpy_over_the_free_reactants_at_298_K_kJ_mol": {"ωB97M-V": 30.5, "PW6B95-D3(BJ)": 32.3, "PBE0-D3(BJ)": 23.5, "r²SCAN-D4": 19.9, "CCSD(T)": 32.6, "range": "12.7 kJ/mol, 46% of their mean size", "signs": "agree"}, "of_which_zero_point_kJ_mol": 2.6, "entropy_at_298_K_J_mol_K": -176.7, "parting": ["H–O 1.07 Å, order 0.69", "Si–N 1.97 Å, order 0.71"], "forming": ["H–N 1.53 Å, order 0.25", "Si–O 1.88 Å, order 0.62"], "charge_on_the_first_reactants_atoms_e": 0.2, "structure_Å": "C 0.00 0.00 0.00; H 0.28 1.04 -0.23; H 0.91 -0.55 0.28; H -0.41 -0.46 -0.91; C -1.03 -0.04 1.11; H -1.93 0.53 0.84; H -1.33 -1.07 1.36; O -0.54 0.56 2.32; H 0.50 0.48 2.58; N 1.41 1.57 3.14; H 1.62 1.50 4.13; Si -0.29 2.40 2.56; H -0.71 2.82 3.93; H -1.56 2.64 1.78; N 0.82 3.31 1.57; H 0.57 3.89 0.79; Si 2.30 2.65 2.14; H 3.20 3.57 2.89; H 3.13 2.03 1.06"}]}], "rates": {"°C": [100, 200, 300, 400], "log10_rate_constant_cm3_per_molecule_and_s": {"ωB97M-V": [-19.9, -18.9, -18.3, -17.8], "PW6B95-D3(BJ)": [-20.2, -19.1, -18.4, -17.9], "PBE0-D3(BJ)": [-18.9, -18.2, -17.6, -17.2], "r²SCAN-D4": [-18.4, -17.8, -17.3, -16.9], "CCSD(T)": [-20.2, -19.2, -18.4, -17.9], "range": [1.8, 1.4, 1.1, 1.0]}, "ωB97M-V_log10_chance_per_collision": [-10.5, -9.6, -9.0, -8.5], "ωB97M-V_limited_at_300_°C_by": "a saddle", "ωB97M-V_tunnelling_factor_at_the_highest_saddle": [1.2, 1.1, 1.1, 1.1]}, "doubts": ["Some of these results are doubtful; see the notes after them."], "notes_on_the_results": {"doubts": ["cyclo[NHSiH2NHSiH2] has an imaginary mode, of 164i cm⁻¹, which is counted as real. A lower structure may lie near."]}, "run_times": ["search over shapes, conformers and spins, with the learned potential OrbMol-v2, 3 runs (9 to 19 atoms): 20 to 67 s each on 4 vCPUs (AMD EPYC, Intel Xeon).", "ωB97X-D3(BJ) relaxations and vibrations, and single points in four functionals, in PySCF (9 atoms): 112 s on 4 vCPUs (Intel Xeon).", "ωB97X-D3(BJ) relaxations and vibrations, and single points in four functionals, in PySCF, 2 runs (10 to 19 atoms): 187 to 681 s each on 8 vCPUs (AMD EPYC).", "search for a reaction's path, with the learned potential OrbMol-v2, 2 runs (19 atoms): 375 to 478 s each on 16 vCPUs (AMD EPYC, Intel Xeon).", "ωB97X-D3(BJ) saddle search and vibrations, and single points in four functionals, in PySCF (19 atoms): 808 s on 8 vCPUs (AMD EPYC).", "CCSD(T) in a triple-zeta basis, and MP2 in that and a quadruple-zeta one, in PySCF, 2 runs (19 atoms): 2,303 to 3,045 s each on 16 vCPUs (AMD EPYC, Intel Xeon).", "CCSD(T) in a triple-zeta basis, and MP2 in that and a quadruple-zeta one, in PySCF (9 atoms): 73 s on 4 vCPUs (Intel Xeon).", "CCSD(T) in a triple-zeta basis, and MP2 in that and a quadruple-zeta one, in PySCF (10 atoms): 264 s on 8 vCPUs (AMD EPYC)."]}